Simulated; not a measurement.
{"material": "Pa-3 PtP₂(100) on I4mm Pb₂ZrTiO₆(110) [perovskite (100)]", "family": "junctions of semiconductors and insulators", "design": {"substrate": "Pb2ZrTiO6", "film": "PtP2", "fit": 1}, "method": "One abrupt interface between two stoichiometric slabs in vacuum, at 0 K, with the film strained to the substrate. Indices are on the axes of each space group's standard setting. Each crystal was relaxed beforehand in r²SCAN+rVV10 in VASP. The learned potential PET-MAD ranked its faces and endings, and with D3 chose the arrangement, and but for magnetic metals and some other magnets set the film's thinning and inner displacements and each slab's far face, which DFT holds as they are. r²SCAN+rVV10 in our DFT code (PAW, 480 eV, dipole correction) relaxed up to 6 Å on each side of the interface, and the same atoms of each slab alone, for up to three pairs of endings. The values are those of the pair with the highest work of separation less the cost of its two cuts, which is the potential's less what the bare slabs gain in DFT. Band edges are those of the unstrained bulk crystals in HSE06, plus any spin–orbit shift, lined up by the atoms' potentials in each slab's middle, and followed to the interface along any field there. The spin–orbit shifts of Pb₂ZrTiO₆ and PtP₂ are HSE06's own, on that build. They're how far the whole zone's edges move, against the mean potential, when the coupling is turned on.", "check_against_measurements": {"summary": "The valence offsets were compared with published measurements on 103 pairs, whatever face was measured, and the conduction offsets on 40, many of them derived from measured gaps. They were 0.91 and 0.93 eV off (root mean square). Half of the valence offsets were within 0.38 eV, but 19 missed by over 1 eV, and the worst by 3.9 eV. Sorted afterwards, those with a face that is said to be made neutral by a partly filled plane, or with a warning of a field, did no better than predicting no change, and those with a gap of over 6 eV were about 1.2 eV off. The work and the dipole are unchecked. About a fifth of the library was added after this comparison: most of its magnets, ordered alloys and semimetals, every crystal of over 24 atoms, and those with Pr, Nd or a noble gas.", "properties": {"valence offset": {"bar": "missed, with a mean error in a change of 0.92 eV, against a bar of 0.35 and 1.76 for predicting no change", "least_change_taken_as_resolved": "0.95 eV"}, "conduction offset": {"bar": "missed, with a mean error in a change of 0.70 eV, against a bar of 0.35 and 1.42 for predicting no change", "least_change_taken_as_resolved": "0.95 eV"}}}, "known_limit": "Our DFT code often warns that a k-mesh, which is shifted off Γ, lacks the crystal's symmetry. For 107 bulk crystals with that warning, the HSE06 gaps were within 0.1 eV of VASP's. Its effect on the slabs is untested.", "warnings": ["Pb₂ZrTiO₆ is a small ordered cell, which stands for a crystal whose mixed atoms are usually disordered. Its gap and band edges may differ from a random one's by a few tenths of an eV.", "Nothing tests how far the two crystals would react in time, or whether this interface could be grown. Other faces, endings or oxygen contents can give very different values."], "caution": "Some of these results are doubtful; see the notes after them.", "substrate": {"formula": "Pb2ZrTiO6", "space_group": "I4mm", "lattice_lengths_A": [5.683, 5.683, 8.287], "face": "(110)", "cells_in_the_ending": 1, "outer_planes_before_relaxing": "ZrTiO₄, Pb₂O₂ at 2.0 Å", "on_the_relaxed_bare_face": "each element's outermost atom lies at a depth of 0.0 Å for O, 0.1 Å for Zr, 0.2 Å for Ti and 1.7 Å for Pb", "hse06_gap_eV": 3.11, "r2scan_rvv10_gap_without_spin_orbit_coupling_eV": 2.58, "spin_orbit_coupling_included": true, "bare_ionisation_energy_eV": 5.82, "bare_electron_affinity_eV": 2.7}, "film": {"formula": "PtP2", "space_group": "Pa-3", "lattice_lengths_A": [5.713, 5.713, 5.713], "face": "(100)", "cells_in_the_ending": 1, "outer_planes_before_relaxing": "P₂, Pt₂ at 0.6 Å, P₂ at 1.3 Å, P₂ at 2.9 Å", "on_the_relaxed_bare_face": "each element's outermost atom lies at a depth of 0.0 Å for P and 0.7 Å for Pt", "note": "The lattice lengths are the unstrained crystal's, and the bare levels the strained film's.", "hse06_gap_eV": 1.72, "r2scan_rvv10_gap_without_spin_orbit_coupling_eV": 1.41, "spin_orbit_coupling_included": true, "bare_ionisation_energy_eV": 6.07, "bare_electron_affinity_eV": 4.35}, "fit": "1 cell of PtP₂(100) on 1 of Pb₂ZrTiO₆(110), with [010] along [1-11], in 33.3 Å² and 98 atoms; the film is strained by +2.6% and −0.5% in the plane and −0.2% along its normal", "values": {"valence_offset_eV": 1.97, "conduction_offset_eV": 0.58, "work_of_separation_J_per_m2": 1.0, "shortest_distance_across_A": 1.64, "interface_dipole_eV": 2.23, "alignment": "staggered (type II), with the lower conduction edge in Pb₂ZrTiO₆ and the higher valence edge in PtP₂"}, "standard_errors": {"work_of_separation_J_per_m2": 0.01, "valence_offset_eV": 0.12, "conduction_offset_eV": 0.12, "interface_dipole_eV": 0.01, "shortest_distance_across_A": 0.02}, "definitions": {"valence_offset_eV": "The film's valence edge less the substrate's.", "conduction_offset_eV": "The film's conduction edge less the substrate's.", "work_of_separation_J_per_m2": "The energy to part the interface into two relaxed slabs, with the film still strained.", "shortest_distance_across_A": "The shortest distance between an atom of the substrate and one of the film.", "interface_dipole_eV": "How far joining raises the film's levels against the substrate's, from where a common vacuum level puts them.", "standard_errors": "Rough allowances for tied endings, a field in a slab, charge in r²SCAN's bands or a semimetal's gap on the k-mesh. They aren't statistical, and leave out the method's own error."}, "search": ["the learned potential PET-MAD, with D3's dispersion, relaxed 32 placings of 2 pairs of endings, and has a work of separation of 1.24 J/m² for this one", "Pb₂ZrTiO₆ ends, before relaxing and in one cell of its face, in ZrTiO₄, Pb₂O₂ at 2.0 Å", "PtP₂ ends, before relaxing and in one cell of its face, in P₂, Pt₂ at 0.6 Å, P₂ at 1.3 Å, P₂ at 2.9 Å", "Pb₂ZrTiO₆'s indices are on its ordered cell's axes, and its (110) is the (100) face of its parent perovskite"], "other_endings": ["in the same DFT with Pb₂ZrTiO₆ ending in Pb₂O₂, ZrTiO₄ at 2.1 Å, which ranks 0.02 J/m² behind: valence offset +1.73 eV, conduction offset +0.34 eV, dipole +2.20 eV and work of separation 0.98 J/m², with a bare ionisation energy of 5.60 eV for Pb₂ZrTiO₆ and P–O nearest across (its joined cell's furthest atom, of O, moved 1.34 Å; less sure, for states deep in a bare slab's gap, a rearranged joined cell and the start of a reaction or of mixing)", "another pair of endings ties with the first, in this ranking or in the potential's alone, so its values could have come first"], "bonding": "shortest distance across 1.64 Å (P–O, the film's atom first); contacts within 1.17 times their covalent radii and 0.7 Å of both atoms' shortest: P–O 3.0 per nm² at 1.64 Å, P–Zr 3.0 per nm² at 2.65 Å", "structure": {"cell_A": [[5.772, 0.0, 0.0], [-0.177, 5.769, 0.0], [0.0, 0.0, 56.0]], "symbols": "O Pb Pb O Zr Ti O O O O O Pb Pb O Zr Ti O O O O O Pb Pb O Zr Ti O O O O O Pb Pb O Zr Ti O O O O O Pb Pb O Zr Ti O O O O P P Pt Pt P P P P Pt Pt P P P P Pt Pt P P P P Pt Pt P P P P Pt Pt P P P P Pt Pt P P P P Pt Pt P P P P Pt Pt P P", "substrate_atoms": 50, "positions_from_the_learned_potential_A": [[4.8, 1.56, 7.32], [4.09, 3.87, 7.42], [1.29, 1.43, 7.35], [1.72, 3.7, 7.45], [4.5, 1.13, 9.31], [1.47, 4.09, 9.27], [3.43, 2.86, 9.37], [-0.03, 5.16, 9.21], [2.82, 5.53, 9.24], [0.63, 2.26, 9.42], [1.74, 3.92, 11.28], [1.43, 1.33, 11.43], [4.18, 4.1, 11.38], [4.72, 1.11, 11.4], [1.51, 4.14, 13.36], [4.49, 1.24, 13.36], [0.11, 5.5, 13.36], [3.18, 2.52, 13.36], [0.28, 2.45, 13.36], [3.16, 5.42, 13.36], [4.69, 1.05, 15.31], [4.25, 4.28, 15.37], [1.45, 1.39, 15.37], [1.72, 3.93, 15.43], [4.48, 1.25, 17.38], [1.52, 4.12, 17.38], [3.08, 2.61, 17.38], [0.2, 5.4, 17.38], [3.07, 5.33, 17.38], [0.36, 2.53, 17.38], [1.72, 3.93, 19.33], [1.45, 1.39, 19.39], [4.25, 4.28, 19.39], [4.69, 1.05, 19.45], [1.52, 4.12, 21.36], [4.49, 1.22, 21.4], [0.09, 5.46, 21.34], [3.19, 2.51, 21.5], [0.28, 2.43, 21.45], [3.15, 5.41, 21.39], [4.77, 0.9, 23.4], [4.37, 4.27, 23.36], [1.43, 1.27, 23.38], [1.54, 4.23, 23.47], [4.45, 1.25, 25.47], [1.71, 3.93, 25.24], [3.0, 2.56, 25.09], [0.3, 5.28, 26.05], [3.07, 5.32, 25.4], [0.31, 2.55, 25.11], [2.97, 5.48, 48.68], [1.59, 2.6, 48.67], [0.85, 4.73, 48.02], [3.73, 1.86, 48.02], [4.35, 4.12, 47.62], [0.26, 1.21, 47.62], [3.14, 1.2, 45.87], [1.45, 4.09, 45.88], [0.88, 1.84, 45.28], [3.69, 4.73, 45.28], [4.41, 2.5, 44.68], [0.14, 5.37, 44.68], [3.04, 5.36, 43.08], [1.51, 2.49, 43.07], [0.8, 4.73, 42.45], [3.77, 1.85, 42.45], [4.33, 4.11, 41.82], [0.26, 1.21, 41.83], [3.15, 1.21, 40.22], [1.44, 4.11, 40.22], [0.89, 1.85, 39.6], [3.69, 4.73, 39.6], [4.4, 2.49, 38.98], [0.16, 5.36, 38.97], [3.04, 5.36, 37.38], [1.51, 2.49, 37.37], [0.8, 4.73, 36.75], [3.77, 1.85, 36.75], [4.33, 4.11, 36.12], [0.26, 1.21, 36.13], [3.15, 1.21, 34.52], [1.44, 4.11, 34.52], [0.89, 1.85, 33.9], [3.69, 4.73, 33.9], [4.4, 2.49, 33.28], [0.16, 5.36, 33.27], [3.03, 5.38, 31.69], [1.52, 2.5, 31.68], [0.8, 4.74, 31.04], [3.76, 1.85, 31.07], [4.33, 4.11, 30.48], [0.25, 1.2, 30.5], [3.14, 1.23, 28.78], [1.5, 4.11, 28.74], [0.87, 1.87, 28.34], [3.74, 4.77, 28.3], [4.48, 2.6, 27.74], [0.12, 5.47, 27.66]], "relaxed_positions_A": [[4.8, 1.56, 7.32], [4.09, 3.87, 7.42], [1.29, 1.43, 7.35], [1.72, 3.7, 7.45], [4.5, 1.13, 9.31], [1.47, 4.09, 9.27], [3.43, 2.86, 9.37], [-0.03, 5.16, 9.21], [2.82, 5.53, 9.24], [0.63, 2.26, 9.42], [1.74, 3.92, 11.28], [1.43, 1.33, 11.43], [4.18, 4.1, 11.38], [4.72, 1.11, 11.4], [1.51, 4.14, 13.36], [4.49, 1.24, 13.36], [0.11, 5.5, 13.36], [3.18, 2.52, 13.36], [0.28, 2.45, 13.36], [3.16, 5.42, 13.36], [4.69, 1.05, 15.31], [4.25, 4.28, 15.37], [1.45, 1.39, 15.37], [1.72, 3.93, 15.43], [4.48, 1.25, 17.38], [1.52, 4.12, 17.38], [3.08, 2.61, 17.38], [0.2, 5.4, 17.38], [3.07, 5.33, 17.38], [0.36, 2.53, 17.38], [1.72, 3.93, 19.33], [1.45, 1.39, 19.39], [4.25, 4.28, 19.39], [4.69, 1.05, 19.45], [1.52, 4.12, 21.38], [4.49, 1.18, 21.43], [0.1, 5.46, 21.3], [3.19, 2.5, 21.54], [0.28, 2.43, 21.44], [3.14, 5.41, 21.33], [4.74, 0.85, 23.37], [4.44, 4.15, 23.43], [1.46, 1.24, 23.36], [1.47, 4.28, 23.49], [4.47, 1.25, 25.46], [1.74, 3.93, 25.26], [2.97, 2.52, 25.01], [0.37, 5.26, 26.04], [3.13, 5.24, 25.39], [0.26, 2.54, 25.02], [2.97, 5.5, 48.68], [1.59, 2.63, 48.67], [0.85, 4.76, 48.03], [3.73, 1.88, 48.02], [4.34, 4.15, 47.62], [0.25, 1.24, 47.62], [3.14, 1.22, 45.87], [1.45, 4.12, 45.88], [0.88, 1.87, 45.28], [3.69, 4.76, 45.28], [4.41, 2.53, 44.68], [0.14, 5.39, 44.68], [3.04, 5.39, 43.08], [1.51, 2.51, 43.07], [0.8, 4.76, 42.45], [3.77, 1.87, 42.45], [4.33, 4.13, 41.83], [0.26, 1.23, 41.83], [3.15, 1.23, 40.22], [1.44, 4.13, 40.23], [0.89, 1.87, 39.6], [3.68, 4.76, 39.6], [4.4, 2.51, 38.98], [0.15, 5.39, 38.98], [3.04, 5.39, 37.38], [1.51, 2.51, 37.37], [0.8, 4.76, 36.75], [3.77, 1.87, 36.75], [4.33, 4.13, 36.13], [0.26, 1.23, 36.13], [3.15, 1.23, 34.52], [1.44, 4.13, 34.53], [0.89, 1.87, 33.9], [3.68, 4.76, 33.9], [4.4, 2.51, 33.28], [0.15, 5.39, 33.28], [3.04, 5.41, 31.67], [1.52, 2.53, 31.67], [0.8, 4.77, 31.04], [3.77, 1.88, 31.07], [4.35, 4.14, 30.46], [0.25, 1.23, 30.46], [3.19, 1.31, 28.76], [1.52, 4.18, 28.74], [0.93, 1.96, 28.28], [3.77, 4.85, 28.27], [4.52, 2.67, 27.69], [0.16, 5.56, 27.64]], "largest_force_eV_per_A": 0.071}, "notes_on_the_results": {"warnings": ["Alone, the slab of PtP₂ has states deep in its gap, as a face that isn't fully reconstructed does. Its bare levels, the dipole and the work may therefore be far from a real surface's, and so may the line-up where the crystals hardly bond.", "The comparison with measurements had no search of the whole zone, and took every spin–orbit shift from r²SCAN, so it doesn't test how the edges of Pb₂ZrTiO₆ and PtP₂ are found here."]}, "run_times": ["structure search with the learned potential PET-MAD and D3 (98 atoms): 258 s on 16 vCPUs (Intel Xeon).", "r²SCAN+rVV10 potentials and edges of a bulk crystal in our DFT code, 2 runs (10 to 12 atoms): 4 to 7 s each on 16 vCPUs (AMD EPYC).", "HSE06 band edges of a bulk crystal in our DFT code, 2 runs (10 to 12 atoms): 7 to 39 s each on 16 vCPUs (AMD EPYC, Intel Xeon).", "r²SCAN+rVV10 relaxation of a slab in our DFT code, 5 runs (48 to 98 atoms): 39 to 927 s each on 16 vCPUs (AMD EPYC, Intel Xeon).", "r²SCAN+rVV10 single point of a slab in our DFT code, 5 runs (48 to 98 atoms): 16 to 149 s each on 16 vCPUs (AMD EPYC).", "HSE06 band edges of Pb₂ZrTiO₆, at listed points and over the zone, in our DFT code (10 atoms): 21 s on 16 vCPUs (AMD EPYC).", "HSE06 band edges of Pb₂ZrTiO₆ over the zone, without and with spin–orbit coupling, each started from r²SCAN, in our DFT code (10 atoms): 351 s on 16 vCPUs (Intel Xeon).", "HSE06 band edges of PtP₂, at listed points and over the zone, in our DFT code (12 atoms): 14 s on 16 vCPUs (AMD EPYC).", "HSE06 band edges of PtP₂ over the zone, without and with spin–orbit coupling, each started from r²SCAN, in our DFT code (12 atoms): 183 s on 16 vCPUs (Intel Xeon)."]}